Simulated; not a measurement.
{"formula": "Sr5Ga2N4", "space_group": "Cmce", "property": "Bader charges", "method": {"name": "r²SCAN, with Bader's analysis of the density", "program": "our DFT code", "known_error": "In our tests on over 100 crystals, our DFT code's and VASP's mean charges of an element differed by 0.01 e in the median, and by about 0.3 e at most, in perchlorates, where our DFT code's match a calculation with all the electrons."}, "notes": ["Sites are numbered by element in the order of the structure's list, and are given only where an element's atoms differ by 0.05 e or more.", "A Bader charge is not an oxidation state: in a salt it's usually smaller, and in an alloy it also counts how the atoms share the space.", "Our own script averages the atoms' charges, and gives any maximum of the density on a bond between two like atoms of a non-metal or metalloid to those atoms.", "Electrons between the atoms, as in an electride, count as an atom's unless the density has a maximum there.", "The remaining notes are on the crystal's structure and ground state.", "r²SCAN can give a metal moments that are too large, or that the real one lacks, and can choose the wrong order."], "caution": "The crystal's structure or ground state is in some doubt; see the notes after the results.", "values": {"mean_charges_e": {"Sr": 1.38, "Ga": 0.39, "N": -1.84}, "charges_of_unlike_sites_e": {"Sr1": 1.27, "Sr2": 1.4, "Sr3": 1.4}, "mean_basin_volumes_Å3": {"Sr": 20.2, "Ga": 22.8, "N": 19.3}, "electrons_outside_the_atoms_per_formula_unit": 0.32}, "structure": {"cell": {"a": 5.242, "b": 11.607, "c": 15.233}, "sites": [["Sr", "4a", 0, 0, 0], ["Sr", "8f", 0, 0.1091, 0.3263], ["Sr", "8f", 0, 0.2271, 0.5838], ["Ga", "8f", 0, 0.0943, 0.8131], ["N", "8f", 0, 0.0712, 0.1588], ["N", "8f", 0, 0.1942, 0.9158]], "relaxed_in": "r²SCAN", "starting_structure": "a guess, made by putting other elements into another crystal's structure, and relaxing or resizing it with learned potentials"}, "ground_state": {"method": "r²SCAN", "program": "our DFT code", "energy_above_hull_meV_per_atom": 29, "magnetic_order": "ferromagnetic", "kind_of_order_is_decided_in_this_method": false}, "notes_on_the_results": {"notes": ["The density has maxima away from the nuclei, whose 0.32 electrons per formula unit belong to no atom.", "The basins leave out 3% of the cell, where the density is under 0.001 electrons per bohr³ or belongs to no atom.", "The remaining notes are on the crystal's structure and ground state.", "The magnetic order is undecided, since no order with opposed spins was tried."]}, "run_times": {"this_property": ["Our DFT code, r²SCAN single point with Bader charges, 2 runs (22 atoms, 240 k-points, spin-polarised): 85 s to 1.8 min each on 16 vCPUs (AMD EPYC)."]}}